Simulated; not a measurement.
{"formula": "SrSnSi3O9", "space_group": "P-6c2", "property": "Raman spectrum", "method": {"name": "harmonic modes at Γ, from force constants, Born charges and Raman tensors by perturbation theory in r²SCAN, with Placzek's formula for a powder's areas at 532 nm and 300 K, off resonance", "program": "The DFT code, with our own scripts for the modes, their symmetries and their areas", "known_error": "In our tests on 40 insulators, half of 110 measured Raman lines were met within 1.4%, and nine in ten within 7%; the line of largest area was the one that is measured strongest in 8 of 10 crystals (whose spectra we took from memory), and no efficiency was set against a measured one."}, "notes": ["Strongest means of largest area. Widths aren't calculated, and a narrow line may stand taller.", "Only a few kinds of bond are examined in naming a mode's motion, so it may also stretch others.", "Polar modes are given at their transverse frequencies, with only the Raman area that is scattered within about 15 cm⁻¹ of those. Their longitudinal and oblique waves scatter at other frequencies, and are left out of the lines, the total and the shares.", "Stability away from Γ wasn't calculated.", "The values leave out spin–orbit coupling.", "The remaining notes are on the crystal's structure and ground state.", "The gap in r²SCAN is typically 20 to 30% too narrow, by our tests."], "caution": "Some of these results are doubtful; see the notes after them.", "structure": {"cell": {"a": 6.614, "c": 9.902}, "sites": [["Sr", "2a", 0, 0, 0], ["Sn", "2c", "1/3", "2/3", 0], ["Si", "6k", 0.4379, 0.0497, 0.25], ["O", "6k", 0.4157, 0.2852, 0.25], ["O", "12l", 0.0873, 0.3969, 0.1135]], "relaxed_in": "r²SCAN", "starting_structure": "a guess, made by putting other elements into another crystal's structure, and relaxing or resizing it with learned potentials"}, "values": {"lines_allowed_by_symmetry": 34, "strongest_line_cm-1": 533, "strongest_line_percent_of_area": 27, "strongest_line_efficiency_1e-9_per_cm_per_sr": 27, "total_efficiency_1e-9_per_cm_per_sr": 100, "lines": [{"frequency_cm-1": 88, "symmetry": "E″", "area_percent_of_strongest": 4, "kinetic_energy_and_motion": "Sr 73%, Sn 16%"}, {"frequency_cm-1": 125, "symmetry": "E′", "area_percent_of_strongest": 2, "kinetic_energy_and_motion": "Sr 77%"}, {"frequency_cm-1": 132, "symmetry": "E″", "area_percent_of_strongest": "<1", "kinetic_energy_and_motion": "O 53%, Sn 26%, Sr 19%"}, {"frequency_cm-1": 143, "symmetry": "E″", "area_percent_of_strongest": "<1", "kinetic_energy_and_motion": "O 89%; turns Si₃O₉ groups"}, {"frequency_cm-1": 153, "symmetry": "E′", "area_percent_of_strongest": 6, "kinetic_energy_and_motion": "O 61%, Si 37%; shifts Si₃O₉ groups"}, {"frequency_cm-1": 188, "symmetry": "E″", "area_percent_of_strongest": 7, "kinetic_energy_and_motion": "O 62%, Sn 26%; bends Si₃O₉ groups"}, {"frequency_cm-1": 196, "symmetry": "E″", "area_percent_of_strongest": 2, "kinetic_energy_and_motion": "O 75%; bends Si₃O₉ groups"}, {"frequency_cm-1": 229, "symmetry": "E′", "area_percent_of_strongest": 3, "kinetic_energy_and_motion": "Sn 47%, O 35%, Si 17%"}, {"frequency_cm-1": 229, "symmetry": "E″", "area_percent_of_strongest": 2, "kinetic_energy_and_motion": "O 86%"}, {"frequency_cm-1": 263, "symmetry": "A1′", "area_percent_of_strongest": 83, "kinetic_energy_and_motion": "O 51%, Si 49%; turns Si₃O₉ groups"}, {"frequency_cm-1": 299, "symmetry": "E′", "area_percent_of_strongest": 3, "kinetic_energy_and_motion": "O 83%, Si 17%; bends Si₃O₉ groups"}, {"frequency_cm-1": 325, "symmetry": "E′", "area_percent_of_strongest": 1, "kinetic_energy_and_motion": "O 72%, Si 18%; bends Si₃O₉ groups"}, {"frequency_cm-1": 326, "symmetry": "A1′", "area_percent_of_strongest": 14, "kinetic_energy_and_motion": "O 86%; bends Si₃O₉ groups"}, {"frequency_cm-1": 386, "symmetry": "E′", "area_percent_of_strongest": "<1", "kinetic_energy_and_motion": "O 86%; bends Si₃O₉ groups"}, {"frequency_cm-1": 390, "symmetry": "E″", "area_percent_of_strongest": 1, "kinetic_energy_and_motion": "O 85%; bends Si₃O₉ groups"}, {"frequency_cm-1": 395, "symmetry": "E′", "area_percent_of_strongest": 1, "kinetic_energy_and_motion": "O 76%, Si 24%; bends Si₃O₉ groups"}, {"frequency_cm-1": 403, "symmetry": "E″", "area_percent_of_strongest": 7, "kinetic_energy_and_motion": "O 85%; bends Si₃O₉ groups"}, {"frequency_cm-1": 446, "symmetry": "E′", "area_percent_of_strongest": "<1", "kinetic_energy_and_motion": "O 77%, Si 23%; bends Si₃O₉ groups"}, {"frequency_cm-1": 470, "symmetry": "E′", "area_percent_of_strongest": 12, "kinetic_energy_and_motion": "O 70%, Si 20%; bends Si₃O₉ groups"}, {"frequency_cm-1": 503, "symmetry": "E″", "area_percent_of_strongest": "<1", "kinetic_energy_and_motion": "O 72%, Si 28%; bends Si₃O₉ groups"}, {"frequency_cm-1": 528, "symmetry": "E″", "area_percent_of_strongest": 2, "kinetic_energy_and_motion": "O 59%, Si 30%; bends Si₃O₉ groups"}, {"frequency_cm-1": 533, "symmetry": "A1′", "area_percent_of_strongest": 100, "kinetic_energy_and_motion": "O 79%, Si 21%; bends Si₃O₉ groups"}, {"frequency_cm-1": 572, "symmetry": "A1′", "area_percent_of_strongest": 75, "kinetic_energy_and_motion": "O 84%, Si 16%; bends Si₃O₉ groups"}, {"frequency_cm-1": 640, "symmetry": "A1′", "area_percent_of_strongest": 20, "kinetic_energy_and_motion": "O 50%, Si 50%; stretches Si–O symmetrically"}, {"frequency_cm-1": 764, "symmetry": "E′", "area_percent_of_strongest": "<1", "kinetic_energy_and_motion": "Si 54%, O 46%; stretches Si–O"}, {"frequency_cm-1": 771, "symmetry": "E′", "area_percent_of_strongest": 2, "kinetic_energy_and_motion": "Si 57%, O 42%; stretches Si–O"}, {"frequency_cm-1": 918, "symmetry": "E′", "area_percent_of_strongest": "<1", "kinetic_energy_and_motion": "O 67%, Si 33%; stretches Si–O symmetrically"}, {"frequency_cm-1": 947, "symmetry": "E″", "area_percent_of_strongest": 4, "kinetic_energy_and_motion": "O 59%, Si 41%; stretches Si–O antisymmetrically"}, {"frequency_cm-1": 957, "symmetry": "E′", "area_percent_of_strongest": 1, "kinetic_energy_and_motion": "O 73%, Si 27%; stretches Si–O symmetrically"}, {"frequency_cm-1": 994, "symmetry": "E″", "area_percent_of_strongest": 11, "kinetic_energy_and_motion": "O 64%, Si 36%; stretches Si–O antisymmetrically"}, {"frequency_cm-1": 998, "symmetry": "A1′", "area_percent_of_strongest": 3, "kinetic_energy_and_motion": "O 76%, Si 24%; stretches Si–O antisymmetrically"}, {"frequency_cm-1": 1039, "symmetry": "A1′", "area_percent_of_strongest": 4, "kinetic_energy_and_motion": "O 74%, Si 26%; stretches Si–O"}, {"frequency_cm-1": 1046, "symmetry": "E′", "area_percent_of_strongest": "<1", "kinetic_energy_and_motion": "O 84%, Si 16%; stretches Si–O"}, {"frequency_cm-1": 1048, "symmetry": "E′", "area_percent_of_strongest": "<1", "kinetic_energy_and_motion": "O 84%, Si 16%; stretches Si–O"}], "optical_modes_by_where_symmetry_allows_them": {"Raman": "7A1′ + 12E″", "infrared": "6A2″", "Raman and infrared": "15E′", "neither Raman nor infrared": "5A1″ + 9A2′"}, "mean_electronic_permittivity": 2.71}, "ground_state": {"method": "r²SCAN", "program": "dft", "energy_above_hull_meV_per_atom": 0, "magnetic_order": "none"}, "notes_on_the_results": {"notes": ["The line at 263 cm⁻¹ is 83% as strong as the strongest, so a small error could make them change places.", "In the vibration at 533 cm⁻¹, with the largest move of an atom taken as 0.1 Å, the first-order changes of length include −0.02 to +0.02 Å for Si–O (1.61 to 1.64 Å long), +0.05 Å for Sn–O (2.05 Å long) and −0.10 Å for Sr–O (2.64 Å long).", "For the three strongest lines, the sites with at least 15% of the kinetic energy are: O2 (74%) and Si (21%) in the A1′ line at 533 cm⁻¹; Si (49%), O2 (33%) and O1 (18%) in the A1′ line at 263 cm⁻¹; O1 (67%), O2 (17%) and Si (16%) in the A1′ line at 572 cm⁻¹. An element's sites are numbered in the structure's order."]}, "run_times": {"this_property": ["r²SCAN DFPT Γ-point phonons, permittivity and Born charges with their ground state (28 atoms, 48 k-points, further k-points of its own for the field's response): 81 s on 16 vCPUs (AMD EPYC).", "r²SCAN DFPT Raman tensors and χ⁽²⁾ with their ground state (28 atoms, 18 k-points, further k-points of its own for the field's response): 70 s on 16 vCPUs (Intel Xeon).", "Together these used 40 vCPU-minutes."]}}